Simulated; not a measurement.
{"formula": "Ag3ZnCr8Se16", "space_group": "R3m", "property": "Bader charges", "method": {"name": "r²SCAN, with Bader's analysis of the density", "program": "our DFT code", "known_error": "In our tests on over 100 crystals, our DFT code's and VASP's mean charges of an element differed by 0.01 e in the median, and by about 0.3 e at most, in perchlorates, where our DFT code's match a calculation with all the electrons."}, "notes": ["Sites are numbered by element in the order of the structure's list, and are given only where an element's atoms differ by 0.05 e or more.", "A Bader charge is not an oxidation state: in a salt it's usually smaller, and in an alloy it also counts how the atoms share the space.", "Our own script averages the atoms' charges, and gives any maximum of the density on a bond between two like atoms of a non-metal or metalloid to those atoms.", "Electrons between the atoms, as in an electride, count as an atom's unless the density has a maximum there.", "The remaining notes are on the crystal's structure and ground state.", "Without a U, r²SCAN can turn an insulating sulfide or selenide with moments into a metal, as r²SCAN did GaV₄S₈ in our tests, though most such metals had no gap in HSE06 either.", "r²SCAN can give a metal moments that are too large, or that the real one lacks, and can choose the wrong order."], "values": {"mean_charges_e": {"Ag": 0.37, "Zn": 0.84, "Cr": 1.25, "Se": -0.75}, "charges_of_unlike_sites_e": {"Se1": -0.74, "Se2": -0.71, "Se3": -0.81, "Se4": -0.73, "Se5": -0.72, "Se6": -0.83, "Se7": -0.72, "Se8": -0.72}, "mean_basin_volumes_Å3": {"Ag": 22.3, "Zn": 15.3, "Cr": 10.8, "Se": 27.1}}, "structure": {"cell": {"a": 7.52, "c": 36.901}, "sites": [["Ag", "3a", 0, 0, 0], ["Ag", "3a", 0, 0, 0.1252], ["Ag", "3a", 0, 0, 0.4991], ["Zn", "3a", 0, 0, 0.6244], ["Cr", "3a", 0, 0, 0.3125], ["Cr", "3a", 0, 0, 0.8125], ["Cr", "9b", 0.1655, 0.8345, 0.896], ["Cr", "9b", 0.1667, 0.8333, 0.3948], ["Se", "3a", 0, 0, 0.1947], ["Se", "3a", 0, 0, 0.4299], ["Se", "3a", 0, 0, 0.6911], ["Se", "3a", 0, 0, 0.931], ["Se", "9b", 0.1485, 0.8515, 0.7678], ["Se", "9b", 0.1543, 0.8457, 0.2692], ["Se", "9b", 0.1843, 0.8157, 0.0225], ["Se", "9b", 0.1844, 0.8156, 0.523]], "relaxed_in": "r²SCAN", "starting_structure": "a guess, made by putting other elements into another crystal's structure, and relaxing or resizing it with learned potentials"}, "ground_state": {"method": "r²SCAN", "program": "our DFT code", "energy_above_hull_meV_per_atom": 2, "magnetic_order": "ferromagnetic"}, "notes_on_the_results": {"notes": ["The remaining notes are on the crystal's structure and ground state.", "The ground state's Fermi level lies about 0.5 eV below a gap of about 0.7 eV, with 3 holes between them for every 28 atoms."]}, "run_times": {"this_property": ["Our DFT code, r²SCAN single point with Bader charges (28 atoms, 196 k-points, spin-polarised): 3.6 min on 16 vCPUs (AMD EPYC)."]}}